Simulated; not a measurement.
{"series": "Vacancies, alone or with a guest, diffusing along the coincidence interface of RhAl(110) with O-terminated α-quartz SiO2(0001)", "what_changes": "the moving element", "about": "These values are gathered from the members' own records, and the series may have further members that aren't given here. A pair of members is compared in the methods that have both. The methods disagree on it if two put it in opposite orders, each by more than any stated margin, and it's otherwise too close to tell if one is within that margin. Signs are counted likewise. A percentage is null where the mean size is within the margin. Agreement between methods doesn't show that they're right.", "quantities": [{"quantity": "migration barrier in the easiest direction, in eV", "methods_and_checks": ["r²SCAN forms and saddles in the DFT code, from a learned potential's search, with the other methods as single points on those structures, scaled to their own lattices. They're at 0 K, with one defect in a small periodic cell. Each migration barrier counts from the lowest state in its own cell, so an interface that binds the mover can have a higher one than the crystal and still carry more. A migration barrier leaves out the cost of forming the defect. Antisites weren't sought beside a guest, while one of the host's own defects stands for any small group that was found with that atom less or more. Guests weren't tried inside the liner or cap. This sort missed its lab check, of activation energies along wires' interfaces. Differences between liners or caps were off by 0.39 eV, or 128% of their measured size. Real liners and caps are often amorphous, and ours are crystals. The clean interface already has Rh on a site of the crystal's Al (1.0 Å from the plane). Sites here are named by their atoms in the clean cell. So a guest or vacancy in such an atom's place is really on the other sublattice, and its binding includes that antisite's removal, while the other element in its place restores the crystal's order."], "members": [{"member": "the Al vacancy", "note": "For the Al vacancy, at the interface: the host can rebuild around it into a structure that is 0.92 eV lower in r²SCAN, at the relaxations' settings. That was set aside, so its forms here are only metastable, and a route through rebuilt ones might have a lower top. ", "r²SCAN": 1.62, "PBEsol": 1.48, "RPBE": 1.55}, {"member": "S in place of Al, with one Al vacancy", "note": "For S in place of Al, with one Al vacancy, at the interface: the host can rebuild around it into a structure that is 0.08 eV lower in r²SCAN, at the relaxations' settings. That was set aside, so its forms here are only metastable, and a route through rebuilt ones might have a lower top. For S in place of Al, with one Al vacancy, at the interface: its route along [001] passes a form with an atom on another element's site, and such routes weren't sought systematically. At the interface a lone Al vacancy's lowest route passes through antisites in r²SCAN. Those weren't sought systematically beside the guest, so the guest's barrier may be too high, and its values don't compare with that vacancy's.", "r²SCAN": 3.49, "PBEsol": 3.05, "RPBE": 3.03}, {"member": "S in place of Rh, with one Rh vacancy", "note": "For S in place of Rh, with one Rh vacancy, at the interface: in this narrow cell it can travel through its periodic image, by a closed row of displaced atoms or by leaving a part of itself behind, which is no lone defect's route. Such forms, and the hops whose proposed paths do so, were set aside. For S in place of Rh, with one Rh vacancy, at the interface: the host can rebuild around it into a structure that is 0.31 eV lower in r²SCAN, at the relaxations' settings. That was set aside, so its forms here are only metastable, and a route through rebuilt ones might have a lower top. For S in place of Rh, with one Rh vacancy, at the interface: its highest hop along [1-10] moves 2 atoms at once, by 7.1 Å in all, in a cell only 8.4 Å wide, so its barrier may depend on that width. ", "r²SCAN": 3.56, "PBEsol": 3.75, "RPBE": 3.09}, {"member": "Cu in place of Al, with one Al vacancy", "note": "At the interface a lone Al vacancy's lowest route passes through antisites in r²SCAN. Those weren't sought systematically beside the guest, so the guest's barrier may be too high, and its values don't compare with that vacancy's.", "r²SCAN": 2.75, "PBEsol": 2.89, "RPBE": 2.5}, {"member": "Cu in place of Rh, with one Rh vacancy", "note": "For Cu in place of Rh, with one Rh vacancy, at the interface: the host can rebuild around it into a structure that is 0.48 eV lower in r²SCAN, at the relaxations' settings. That was set aside, so its forms here are only metastable, and a route through rebuilt ones might have a lower top. ", "r²SCAN": 4.27, "PBEsol": 4.01, "RPBE": 3.96}, {"member": "the Rh vacancy", "note": "For the Rh vacancy, at the interface: the host can rebuild around it into a structure that is 0.33 eV lower in r²SCAN, at the relaxations' settings. That was set aside, so its forms here are only metastable, and a route through rebuilt ones might have a lower top. ", "r²SCAN": 2.75, "PBEsol": 2.6, "RPBE": 2.54}], "agreement": {"margin": 0.05, "all methods": {"on_each_member's_sign": {"agree": 6, "disagree": 0}, "on_each_pair's_order": {"agree": 14, "disagree": 0, "too_close_to_tell": 1}}, "PBEsol against r²SCAN": {"on_each_member's_sign": {"agree": 6, "disagree": 0}, "on_each_pair's_order": {"agree": 14, "disagree": 0, "too_close_to_tell": 1}, "mean_difference": -0.11, "mean_absolute_difference_as_percent_of_the_mean_size": 7.2, "mean_absolute_difference_in_changes_between_members_as_percent_of_their_mean_size": 26.6}, "RPBE against r²SCAN": {"on_each_member's_sign": {"agree": 6, "disagree": 0}, "on_each_pair's_order": {"agree": 14, "disagree": 0, "too_close_to_tell": 1}, "mean_difference": -0.295, "mean_absolute_difference_as_percent_of_the_mean_size": 9.6, "mean_absolute_difference_in_changes_between_members_as_percent_of_their_mean_size": 17.1}}}, {"quantity": "segregation energy of the lowest state, in eV (negative where it's bound)", "methods_and_checks": [{"for": ["the Al vacancy", "S in place of Al, with one Al vacancy", "Cu in place of Rh, with one Rh vacancy"], "about": "r²SCAN forms and saddles in the DFT code, from a learned potential's search, with the other methods as single points on those structures, scaled to their own lattices. They're at 0 K, with one defect in a small periodic cell. Each migration barrier counts from the lowest state in its own cell, so an interface that binds the mover can have a higher one than the crystal and still carry more. A migration barrier leaves out the cost of forming the defect. Antisites weren't sought beside a guest, while one of the host's own defects stands for any small group that was found with that atom less or more. Guests weren't tried inside the liner or cap. This sort missed its lab check, of activation energies along wires' interfaces. Differences between liners or caps were off by 0.39 eV, or 128% of their measured size. Real liners and caps are often amorphous, and ours are crystals. The clean interface already has Rh on a site of the crystal's Al (1.0 Å from the plane). Sites here are named by their atoms in the clean cell. So a guest or vacancy in such an atom's place is really on the other sublattice, and its binding includes that antisite's removal, while the other element in its place restores the crystal's order."}, {"for": ["S in place of Rh, with one Rh vacancy", "Cu in place of Al, with one Al vacancy", "the Rh vacancy"], "about": "r²SCAN forms and saddles in the DFT code, from a learned potential's search, with the other methods as single points on those structures, scaled to their own lattices. They're at 0 K, with one defect in a small periodic cell. Each migration barrier counts from the lowest state in its own cell, so an interface that binds the mover can have a higher one than the crystal and still carry more. A migration barrier leaves out the cost of forming the defect. Antisites weren't sought beside a guest, while one of the host's own defects stands for any small group that was found with that atom less or more. Guests weren't tried inside the liner or cap. This sort missed its lab check, of activation energies along wires' interfaces. Differences between liners or caps were off by 0.39 eV, or 128% of their measured size. Real liners and caps are often amorphous, and ours are crystals. The perfect crystal's energy, from which a segregation energy counts, is corrected to a cell of 432 sites, by r²SCAN's change there, in every method. The clean interface already has Rh on a site of the crystal's Al (1.0 Å from the plane). Sites here are named by their atoms in the clean cell. So a guest or vacancy in such an atom's place is really on the other sublattice, and its binding includes that antisite's removal, while the other element in its place restores the crystal's order."}], "members": [{"member": "the Al vacancy", "note": "For the Al vacancy, at the interface: the host can rebuild around it into a structure that is 0.92 eV lower in r²SCAN, at the relaxations' settings. That was set aside, so its forms here are only metastable, and a route through rebuilt ones might have a lower top. "}, {"member": "S in place of Al, with one Al vacancy", "note": "For S in place of Al, with one Al vacancy, at the interface: the host can rebuild around it into a structure that is 0.08 eV lower in r²SCAN, at the relaxations' settings. That was set aside, so its forms here are only metastable, and a route through rebuilt ones might have a lower top. For S in place of Al, with one Al vacancy, at the interface: its route along [001] passes a form with an atom on another element's site, and such routes weren't sought systematically. At the interface a lone Al vacancy's lowest route passes through antisites in r²SCAN. Those weren't sought systematically beside the guest, so the guest's barrier may be too high, and its values don't compare with that vacancy's."}, {"member": "S in place of Rh, with one Rh vacancy", "note": "For S in place of Rh, with one Rh vacancy, at the interface: in this narrow cell it can travel through its periodic image, by a closed row of displaced atoms or by leaving a part of itself behind, which is no lone defect's route. Such forms, and the hops whose proposed paths do so, were set aside. For S in place of Rh, with one Rh vacancy, at the interface: the host can rebuild around it into a structure that is 0.31 eV lower in r²SCAN, at the relaxations' settings. That was set aside, so its forms here are only metastable, and a route through rebuilt ones might have a lower top. For S in place of Rh, with one Rh vacancy, at the interface: its highest hop along [1-10] moves 2 atoms at once, by 7.1 Å in all, in a cell only 8.4 Å wide, so its barrier may depend on that width. ", "r²SCAN": -6.16, "PBEsol": -5.92, "RPBE": -5.41}, {"member": "Cu in place of Al, with one Al vacancy", "note": "At the interface a lone Al vacancy's lowest route passes through antisites in r²SCAN. Those weren't sought systematically beside the guest, so the guest's barrier may be too high, and its values don't compare with that vacancy's."}, {"member": "Cu in place of Rh, with one Rh vacancy", "note": "For Cu in place of Rh, with one Rh vacancy, at the interface: the host can rebuild around it into a structure that is 0.48 eV lower in r²SCAN, at the relaxations' settings. That was set aside, so its forms here are only metastable, and a route through rebuilt ones might have a lower top. ", "r²SCAN": -4.12, "PBEsol": -3.9, "RPBE": -3.92}, {"member": "the Rh vacancy", "note": "For the Rh vacancy, at the interface: the host can rebuild around it into a structure that is 0.33 eV lower in r²SCAN, at the relaxations' settings. That was set aside, so its forms here are only metastable, and a route through rebuilt ones might have a lower top. ", "r²SCAN": -1.6, "PBEsol": -1.5, "RPBE": -1.55}]}, {"quantity": "migration barrier in the easiest direction less the perfect crystal's, in eV", "methods_and_checks": ["r²SCAN forms and saddles in the DFT code, from a learned potential's search, with the other methods as single points on those structures, scaled to their own lattices. They're at 0 K, with one defect in a small periodic cell. Each migration barrier counts from the lowest state in its own cell, so an interface that binds the mover can have a higher one than the crystal and still carry more. A migration barrier leaves out the cost of forming the defect. Antisites weren't sought beside a guest, while one of the host's own defects stands for any small group that was found with that atom less or more. Guests weren't tried inside the liner or cap. This sort missed its lab check, of activation energies along wires' interfaces. Differences between liners or caps were off by 0.39 eV, or 128% of their measured size. Real liners and caps are often amorphous, and ours are crystals. The clean interface already has Rh on a site of the crystal's Al (1.0 Å from the plane). Sites here are named by their atoms in the clean cell. So a guest or vacancy in such an atom's place is really on the other sublattice, and its binding includes that antisite's removal, while the other element in its place restores the crystal's order."], "members": [{"member": "the Al vacancy", "note": "For the Al vacancy, at the interface: the host can rebuild around it into a structure that is 0.92 eV lower in r²SCAN, at the relaxations' settings. That was set aside, so its forms here are only metastable, and a route through rebuilt ones might have a lower top. ", "r²SCAN": -0.6, "RPBE": -0.41}, {"member": "S in place of Al, with one Al vacancy", "note": "For S in place of Al, with one Al vacancy, at the interface: the host can rebuild around it into a structure that is 0.08 eV lower in r²SCAN, at the relaxations' settings. That was set aside, so its forms here are only metastable, and a route through rebuilt ones might have a lower top. For S in place of Al, with one Al vacancy, at the interface: its route along [001] passes a form with an atom on another element's site, and such routes weren't sought systematically. At the interface a lone Al vacancy's lowest route passes through antisites in r²SCAN. Those weren't sought systematically beside the guest, so the guest's barrier may be too high, and its values don't compare with that vacancy's.", "r²SCAN": 1.37, "PBEsol": 0.93, "RPBE": 1.15}, {"member": "S in place of Rh, with one Rh vacancy", "note": "For S in place of Rh, with one Rh vacancy, at the interface: in this narrow cell it can travel through its periodic image, by a closed row of displaced atoms or by leaving a part of itself behind, which is no lone defect's route. Such forms, and the hops whose proposed paths do so, were set aside. For S in place of Rh, with one Rh vacancy, at the interface: the host can rebuild around it into a structure that is 0.31 eV lower in r²SCAN, at the relaxations' settings. That was set aside, so its forms here are only metastable, and a route through rebuilt ones might have a lower top. For S in place of Rh, with one Rh vacancy, at the interface: its highest hop along [1-10] moves 2 atoms at once, by 7.1 Å in all, in a cell only 8.4 Å wide, so its barrier may depend on that width. ", "r²SCAN": 0.08, "PBEsol": 0.33, "RPBE": 0.01}, {"member": "Cu in place of Al, with one Al vacancy", "note": "At the interface a lone Al vacancy's lowest route passes through antisites in r²SCAN. Those weren't sought systematically beside the guest, so the guest's barrier may be too high, and its values don't compare with that vacancy's.", "r²SCAN": 0.26, "PBEsol": 0.38, "RPBE": 0.26}, {"member": "Cu in place of Rh, with one Rh vacancy", "note": "For Cu in place of Rh, with one Rh vacancy, at the interface: the host can rebuild around it into a structure that is 0.48 eV lower in r²SCAN, at the relaxations' settings. That was set aside, so its forms here are only metastable, and a route through rebuilt ones might have a lower top. ", "r²SCAN": 0.73, "PBEsol": 0.53, "RPBE": 0.86}, {"member": "the Rh vacancy", "note": "For the Rh vacancy, at the interface: the host can rebuild around it into a structure that is 0.33 eV lower in r²SCAN, at the relaxations' settings. That was set aside, so its forms here are only metastable, and a route through rebuilt ones might have a lower top. ", "r²SCAN": -0.89, "PBEsol": -0.97, "RPBE": -0.65}]}, {"quantity": "activation energy of that mover's dilute flux in the easiest direction less the perfect crystal's, in eV (with the segregation energy counted)", "methods_and_checks": [{"for": ["the Al vacancy", "S in place of Al, with one Al vacancy", "Cu in place of Rh, with one Rh vacancy"], "about": "r²SCAN forms and saddles in the DFT code, from a learned potential's search, with the other methods as single points on those structures, scaled to their own lattices. They're at 0 K, with one defect in a small periodic cell. Each migration barrier counts from the lowest state in its own cell, so an interface that binds the mover can have a higher one than the crystal and still carry more. A migration barrier leaves out the cost of forming the defect. Antisites weren't sought beside a guest, while one of the host's own defects stands for any small group that was found with that atom less or more. Guests weren't tried inside the liner or cap. This sort missed its lab check, of activation energies along wires' interfaces. Differences between liners or caps were off by 0.39 eV, or 128% of their measured size. Real liners and caps are often amorphous, and ours are crystals. The clean interface already has Rh on a site of the crystal's Al (1.0 Å from the plane). Sites here are named by their atoms in the clean cell. So a guest or vacancy in such an atom's place is really on the other sublattice, and its binding includes that antisite's removal, while the other element in its place restores the crystal's order."}, {"for": ["S in place of Rh, with one Rh vacancy", "Cu in place of Al, with one Al vacancy", "the Rh vacancy"], "about": "r²SCAN forms and saddles in the DFT code, from a learned potential's search, with the other methods as single points on those structures, scaled to their own lattices. They're at 0 K, with one defect in a small periodic cell. Each migration barrier counts from the lowest state in its own cell, so an interface that binds the mover can have a higher one than the crystal and still carry more. A migration barrier leaves out the cost of forming the defect. Antisites weren't sought beside a guest, while one of the host's own defects stands for any small group that was found with that atom less or more. Guests weren't tried inside the liner or cap. This sort missed its lab check, of activation energies along wires' interfaces. Differences between liners or caps were off by 0.39 eV, or 128% of their measured size. Real liners and caps are often amorphous, and ours are crystals. The perfect crystal's energy, from which a segregation energy counts, is corrected to a cell of 432 sites, by r²SCAN's change there, in every method. The clean interface already has Rh on a site of the crystal's Al (1.0 Å from the plane). Sites here are named by their atoms in the clean cell. So a guest or vacancy in such an atom's place is really on the other sublattice, and its binding includes that antisite's removal, while the other element in its place restores the crystal's order."}], "members": [{"member": "the Al vacancy", "note": "For the Al vacancy, at the interface: the host can rebuild around it into a structure that is 0.92 eV lower in r²SCAN, at the relaxations' settings. That was set aside, so its forms here are only metastable, and a route through rebuilt ones might have a lower top. "}, {"member": "S in place of Al, with one Al vacancy", "note": "For S in place of Al, with one Al vacancy, at the interface: the host can rebuild around it into a structure that is 0.08 eV lower in r²SCAN, at the relaxations' settings. That was set aside, so its forms here are only metastable, and a route through rebuilt ones might have a lower top. For S in place of Al, with one Al vacancy, at the interface: its route along [001] passes a form with an atom on another element's site, and such routes weren't sought systematically. At the interface a lone Al vacancy's lowest route passes through antisites in r²SCAN. Those weren't sought systematically beside the guest, so the guest's barrier may be too high, and its values don't compare with that vacancy's.", "r²SCAN": -0.38, "PBEsol": -0.33, "RPBE": -0.03}, {"member": "S in place of Rh, with one Rh vacancy", "note": "For S in place of Rh, with one Rh vacancy, at the interface: in this narrow cell it can travel through its periodic image, by a closed row of displaced atoms or by leaving a part of itself behind, which is no lone defect's route. Such forms, and the hops whose proposed paths do so, were set aside. For S in place of Rh, with one Rh vacancy, at the interface: the host can rebuild around it into a structure that is 0.31 eV lower in r²SCAN, at the relaxations' settings. That was set aside, so its forms here are only metastable, and a route through rebuilt ones might have a lower top. For S in place of Rh, with one Rh vacancy, at the interface: its highest hop along [1-10] moves 2 atoms at once, by 7.1 Å in all, in a cell only 8.4 Å wide, so its barrier may depend on that width. ", "r²SCAN": -6.07, "PBEsol": -5.6, "RPBE": -5.4}, {"member": "Cu in place of Al, with one Al vacancy", "note": "At the interface a lone Al vacancy's lowest route passes through antisites in r²SCAN. Those weren't sought systematically beside the guest, so the guest's barrier may be too high, and its values don't compare with that vacancy's.", "r²SCAN": 2.39, "PBEsol": 2.42, "RPBE": 2.24}, {"member": "Cu in place of Rh, with one Rh vacancy", "note": "For Cu in place of Rh, with one Rh vacancy, at the interface: the host can rebuild around it into a structure that is 0.48 eV lower in r²SCAN, at the relaxations' settings. That was set aside, so its forms here are only metastable, and a route through rebuilt ones might have a lower top. ", "r²SCAN": -3.4, "PBEsol": -3.37, "RPBE": -3.07}, {"member": "the Rh vacancy", "note": "For the Rh vacancy, at the interface: the host can rebuild around it into a structure that is 0.33 eV lower in r²SCAN, at the relaxations' settings. That was set aside, so its forms here are only metastable, and a route through rebuilt ones might have a lower top. ", "r²SCAN": -2.49, "PBEsol": -2.47, "RPBE": -2.2}]}]}